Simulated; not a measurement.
{"material": "amorphous Ge₃₂Se₄₄.₉S₂₃.₁", "family": "chalcogenide glasses", "design": {"Ge": 32, "As": 0, "Sb": 0, "Si": 0, "Ga": 0, "chalcogens": {"Se": 66, "S": 34}}, "nominal_atomic_percent": {"Ge": 32, "Se": 44.88, "S": 23.12}, "method": "One small cell of this glass, which a learned potential quenched from the melt. r²SCAN-D3 in the DFT code relaxed the atoms without spin, in a cell whose volume the potential had set, and HSE06 was run on the result. A gap lies between a cell's highest filled and lowest empty levels at Γ. The gap without tail states leaves about four orbitals per hundred atoms out of each band. The formation energy is from the elements' crystals, with no correction. The quench is many orders of magnitude faster than any real melt's, and the glass has no hydrogen or pores, so a deposited film may be denser or lighter. This composition may crystallise or unmix when it is really melted. In tests r²SCAN-D3 lowered the potential's resting cells by 20 to 75 meV/atom, so the potential's structures are approximate.", "check_against_measurements": "None of these values has been checked against measurements.", "atoms_in_the_cell": {"Ge": 25, "S": 18, "Se": 35}, "shows_crystalline_order": false, "formation_energy_ev_per_atom": -0.204, "r2scan_gap_ev": 1.313, "r2scan_gap_without_tail_states_ev": 1.956, "hse06_gap_ev": 1.835, "hse06_gap_without_tail_states_ev": 2.579, "relaxation": {"converged": true, "steps": 23, "energy_change_ev": -1.287, "largest_force_left_ev_per_angstrom": 0.052}, "structure_from_the_learned_potential": {"cubic_cell_side_angstrom": 13.557, "positions_angstrom": {"Ge": [[10.569, 5.258, 6.375], [3.127, 0.874, 8.984], [3.119, 10.588, 1.622], [8.519, 1.462, 2.536], [12.998, 10.705, 2.049], [0.367, 2.832, 2.582], [3.274, 4.173, 2.053], [3.62, 11.74, 7.459], [13.098, 2.136, 8.475], [0.543, 5.365, 7.619], [11.378, 12.787, 10.504], [10.594, 11.399, 3.826], [4.824, 7.074, 1.901], [0.067, 5.412, 0.639], [10.442, 2.155, 11.549], [12.594, 8.038, 12.87], [5.47, 7.414, 8.831], [5.041, 12.124, 13.414], [11.157, 9.806, 9.655], [9.055, 7.913, 7.754], [3.408, 4.463, 9.571], [8.279, 12.794, 5.244], [2.623, 8.429, 8.09], [7.226, 1.196, 13.311], [11.169, 1.764, 5.293]], "S": [[3.711, 4.306, 13.424], [8.391, 11.061, 3.837], [9.99, 6.007, 8.399], [4.582, 2.418, 9.482], [0.733, 7.352, 8.63], [11.472, 12.368, 2.036], [13.411, 3.257, 0.295], [8.317, 13.306, 1.091], [7.342, 1.094, 4.412], [3.055, 11.162, 13.009], [1.885, 10.351, 7.209], [12.894, 4.25, 9.144], [13.21, 10.125, 13.433], [10.783, 9.32, 7.484], [7.738, 8.395, 0.465], [7.946, 7.635, 5.824], [5.036, 0.758, 13.024], [5.639, 5.298, 9.348]], "Se": [[0.978, 6.708, 12.448], [4.332, 7.532, 6.716], [10.931, 1.129, 9.058], [7.455, 3.092, 1.166], [6.699, 11.144, 12.05], [13.416, 1.861, 6.104], [13.041, 11.249, 9.828], [10.683, 12.9, 5.807], [1.442, 11.706, 2.885], [9.499, 11.363, 10.313], [7.099, 12.38, 7.249], [4.906, 5.208, 3.365], [7.45, 8.715, 9.282], [11.688, 6.709, 1.063], [11.542, 0.194, 12.604], [11.063, 7.86, 11.03], [5.219, 11.568, 2.155], [2.572, 4.278, 7.207], [2.72, 1.968, 2.512], [3.006, 0.336, 6.661], [12.798, 5.624, 5.644], [4.823, 6.229, 13.21], [1.032, 1.163, 10.06], [5.53, 10.862, 6.345], [10.716, 2.308, 3.015], [8.139, 1.3, 11.149], [9.683, 3.061, 6.596], [3.844, 8.605, 10.114], [11.93, 9.439, 3.769], [1.255, 5.368, 2.753], [6.07, 8.898, 12.662], [3.948, 12.31, 9.731], [2.799, 8.314, 2.21], [6.825, 8.222, 2.464], [9.404, 6.468, 4.656]]}}, "structure_relaxed_by_dft": {"cubic_cell_side_angstrom": 13.557, "positions_angstrom": {"Ge": [[10.394, 5.23, 6.394], [3.25, 0.723, 8.594], [3.197, 10.651, 1.994], [8.467, 1.62, 2.544], [12.948, 10.871, 2.088], [0.406, 2.733, 2.442], [3.276, 4.187, 1.907], [3.548, 11.541, 7.235], [13.115, 2.048, 8.362], [0.493, 5.194, 7.318], [11.569, 12.813, 10.644], [10.623, 11.538, 3.87], [4.698, 7.22, 2.111], [0.004, 5.492, 0.688], [10.681, 2.331, 11.498], [12.562, 8.162, 13.02], [5.291, 7.277, 8.651], [5.368, 11.936, 0.327], [11.094, 9.898, 9.8], [8.888, 7.903, 7.857], [3.48, 4.268, 9.263], [8.014, 12.823, 5.191], [2.459, 8.31, 7.796], [7.404, 1.189, 13.272], [11.001, 1.811, 5.355]], "S": [[3.616, 4.744, 13.34], [8.441, 11.133, 3.786], [9.814, 5.944, 8.416], [4.701, 2.26, 9.048], [0.465, 7.332, 8.004], [11.58, 12.653, 2.238], [13.328, 3.386, 0.207], [8.544, 13.445, 1.148], [7.208, 1.151, 4.346], [3.554, 10.732, 13.348], [1.755, 10.251, 6.96], [12.885, 4.182, 8.956], [13.019, 10.317, 13.483], [10.562, 9.372, 7.672], [8.025, 8.007, 1.279], [7.824, 7.614, 5.934], [5.309, 0.416, 12.952], [5.696, 5.19, 8.999]], "Se": [[0.989, 6.904, 12.638], [4.273, 7.557, 6.469], [11.006, 1.118, 9.14], [7.406, 3.156, 1.115], [7.334, 11.002, 12.895], [13.282, 1.593, 5.999], [13.069, 11.218, 9.733], [10.369, 13.016, 5.89], [1.371, 11.938, 2.783], [9.571, 11.557, 10.536], [6.908, 12.277, 7.163], [4.841, 5.206, 3.329], [7.161, 8.666, 9.257], [11.626, 6.814, 1.177], [12.022, 0.456, 12.553], [11.109, 7.927, 11.137], [5.006, 12.011, 2.688], [2.486, 4.171, 6.8], [2.799, 1.961, 2.1], [3.053, 0.099, 6.297], [12.548, 5.28, 5.429], [4.744, 6.702, 13.34], [1.141, 0.97, 9.715], [5.528, 10.486, 6.387], [10.701, 2.388, 3.079], [8.349, 1.349, 11.162], [9.517, 3.024, 6.713], [3.543, 8.328, 9.905], [11.867, 9.542, 3.774], [1.211, 5.24, 2.773], [7.154, 8.682, 12.926], [3.988, 12.187, 9.47], [2.807, 8.483, 2.881], [6.502, 8.596, 2.755], [9.393, 6.637, 4.733]]}}, "run_times": ["a learned potential's quench at 0.5 K/ps in LAMMPS, 4 melts to a run, 4 runs (399 to 401 atoms): 4,319 to 4,826 s each on 4 vCPUs (Intel Xeon).", "a learned potential's quench of 6 small cells in LAMMPS (78 atoms): 209 s on 4 vCPUs (AMD EPYC).", "r²SCAN-D3 relaxation, 6 runs (78 atoms): 96 to 298 s each on 16 vCPUs (AMD EPYC, Intel Xeon).", "r²SCAN-D3 single point, 6 runs (78 atoms): 8 to 19 s each on 16 vCPUs (AMD EPYC).", "HSE06 single point, 6 runs (78 atoms): 25 to 57 s each on 16 vCPUs (AMD EPYC, Intel Xeon)."]}